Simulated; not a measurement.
{"series": "Paramagnetic pairs with Ti on a site of Al in wurtzite AlN, at the charge +1", "what_changes": "its partner (a small v is a vacancy)", "about": "These values are gathered from the members' own records, and the series may have further members that aren't given here. A pair of members is compared in the methods that have both. The methods disagree on it if two put it in opposite orders, each by more than any stated margin, and it's otherwise too close to tell if one is within that margin. Signs are counted likewise. A percentage is null where the mean size is within the margin. Agreement between methods doesn't show that they're right.", "quantities": [{"quantity": "the principal hyperfine coupling of ²⁷Al, for the shell and along the axis where it's largest in HSE06, in MHz", "methods_and_checks": ["These are calculated by DFT in VASP, in HSE06, a dielectric-dependent PBE0, r²SCAN and PBEsol, all at HSE06's static structure, with no spin–orbit coupling. Even in the hybrids, a small isotropic part can be off by tens of per cent or more for that reason, as each record's tests on radicals show. Each cell has one k-point. For the same spin density a coupling goes as 1/S. Against measured couplings, HSE06's median error in size was 7% for nuclei other than transition-metal guests' own, which passed our check, and 39% for those, which missed it: d³ and d⁵ ions were too small, and the d⁷ and d⁸ ions of Co, Ni and Cu too large."], "members": [{"member": "Be_Al, S = 1/2", "HSE06": -29.2, "DD-PBE0": -29.1, "r²SCAN": -28.9, "PBEsol": -22.6}, {"member": "C_N, S = 1/2", "note": "the PAW file's error in its metal's a is large", "HSE06": -22.9, "DD-PBE0": -22.8, "r²SCAN": -23.8, "PBEsol": -17.7}, {"member": "Ca_Al, S = 1/2", "HSE06": -29.8, "DD-PBE0": -29.7, "r²SCAN": -27.4, "PBEsol": -19.6}, {"member": "Ge_Al, S = 1/2", "note": "the PAW file's error in its metal's a is large", "HSE06": 22.9, "DD-PBE0": 23.2, "r²SCAN": 23.7, "PBEsol": 25.2}, {"member": "H_i, S = 1/2", "note": "the PAW file's error in its metal's a is large; never the lowest charge", "HSE06": 18.6, "DD-PBE0": 18.9, "r²SCAN": 21.1, "PBEsol": 22.5}, {"member": "Hf_Al, S = 1/2", "note": "the PAW file's error in its metal's a is large", "HSE06": 25.4, "DD-PBE0": 25.8, "r²SCAN": 27.9, "PBEsol": 30.9}, {"member": "Li_Al, S = 1", "note": "another state is close", "HSE06": -15.6, "DD-PBE0": -15.5, "r²SCAN": -15.0, "PBEsol": -11.7}, {"member": "Mg_Al, S = 1/2", "HSE06": -28.8, "DD-PBE0": -28.6, "r²SCAN": -24.5, "PBEsol": -16.1}, {"member": "O_N, S = 1/2", "note": "the PAW file's error in its metal's a is large", "HSE06": 21.5, "DD-PBE0": 21.9, "r²SCAN": 24.7, "PBEsol": 27.1}, {"member": "S_N, S = 1/2", "note": "the PAW file's error in its metal's a is large", "HSE06": 13.2, "DD-PBE0": 13.5, "r²SCAN": 14.0, "PBEsol": 18.9}, {"member": "Si_Al, S = 1/2", "note": "the PAW file's error in its metal's a is large", "HSE06": 16.3, "DD-PBE0": 16.5, "r²SCAN": 18.2, "PBEsol": 21.1}, {"member": "Zn_Al, S = 1/2", "HSE06": -26.3, "DD-PBE0": -26.0, "r²SCAN": -23.0, "PBEsol": -15.9}, {"member": "Zr_Al, S = 1/2", "note": "a small coupling of Zr is rough; the PAW file's error in its metal's a is large", "HSE06": 24.9, "DD-PBE0": 25.2, "r²SCAN": 26.1, "PBEsol": 28.0}], "agreement": {"margin": 1.0, "all methods": {"on_each_member's_sign": {"agree": 13, "disagree": 0}, "on_each_pair's_order": {"agree": 69, "disagree": 3, "too_close_to_tell": 6}}, "DD-PBE0 against HSE06": {"on_each_member's_sign": {"agree": 13, "disagree": 0}, "on_each_pair's_order": {"agree": 74, "disagree": 0, "too_close_to_tell": 4}, "mean_difference": 0.238, "mean_absolute_difference_as_percent_of_the_mean_size": 1.0, "mean_absolute_difference_in_changes_between_members_as_percent_of_their_mean_size": 0.5}, "r²SCAN against HSE06": {"on_each_member's_sign": {"agree": 13, "disagree": 0}, "on_each_pair's_order": {"agree": 71, "disagree": 0, "too_close_to_tell": 7}, "mean_difference": 1.76, "mean_absolute_difference_as_percent_of_the_mean_size": 8.4, "mean_absolute_difference_in_changes_between_members_as_percent_of_their_mean_size": 6.2}, "PBEsol against HSE06": {"on_each_member's_sign": {"agree": 13, "disagree": 0}, "on_each_pair's_order": {"agree": 69, "disagree": 3, "too_close_to_tell": 6}, "mean_difference": 6.15, "mean_absolute_difference_as_percent_of_the_mean_size": 27.0, "mean_absolute_difference_in_changes_between_members_as_percent_of_their_mean_size": 12.6}}}, {"quantity": "the principal hyperfine coupling of ¹⁴N, for the shell and along the axis where it's largest in HSE06, in MHz", "methods_and_checks": ["These are calculated by DFT in VASP, in HSE06, a dielectric-dependent PBE0, r²SCAN and PBEsol, all at HSE06's static structure, with no spin–orbit coupling. Even in the hybrids, a small isotropic part can be off by tens of per cent or more for that reason, as each record's tests on radicals show. Each cell has one k-point. For the same spin density a coupling goes as 1/S. Against measured couplings, HSE06's median error in size was 7% for nuclei other than transition-metal guests' own, which passed our check, and 39% for those, which missed it: d³ and d⁵ ions were too small, and the d⁷ and d⁸ ions of Co, Ni and Cu too large."], "members": [{"member": "Be_Al, S = 1/2", "HSE06": 92.7, "DD-PBE0": 92.0, "r²SCAN": 111.0, "PBEsol": 71.2}, {"member": "C_N, S = 1/2", "note": "the PAW file's error in its metal's a is large", "HSE06": 9.89, "DD-PBE0": 9.84, "r²SCAN": 11.6, "PBEsol": 9.79}, {"member": "Ca_Al, S = 1/2", "HSE06": 95.5, "DD-PBE0": 94.6, "r²SCAN": 109.0, "PBEsol": 66.0}, {"member": "Ge_Al, S = 1/2", "note": "the PAW file's error in its metal's a is large", "HSE06": -3.65, "DD-PBE0": -3.62, "r²SCAN": -1.68, "PBEsol": -3.3}, {"member": "H_i, S = 1/2", "note": "the PAW file's error in its metal's a is large; never the lowest charge", "HSE06": -4.73, "DD-PBE0": -4.7, "r²SCAN": -3.18, "PBEsol": -5.19}, {"member": "Hf_Al, S = 1/2", "note": "the PAW file's error in its metal's a is large", "HSE06": -4.96, "DD-PBE0": -4.92, "r²SCAN": -3.67, "PBEsol": -5.24}, {"member": "Li_Al, S = 1", "note": "another state is close", "HSE06": 44.9, "DD-PBE0": 44.5, "r²SCAN": 53.1, "PBEsol": 32.9}, {"member": "Mg_Al, S = 1/2", "HSE06": 78.6, "DD-PBE0": 77.8, "r²SCAN": 82.1, "PBEsol": 44.5}, {"member": "O_N, S = 1/2", "note": "the PAW file's error in its metal's a is large", "HSE06": -4.74, "DD-PBE0": -4.71, "r²SCAN": -3.08, "PBEsol": -5.19}, {"member": "S_N, S = 1/2", "note": "the PAW file's error in its metal's a is large", "HSE06": -3.82, "DD-PBE0": -3.8, "r²SCAN": -2.39, "PBEsol": -3.96}, {"member": "Si_Al, S = 1/2", "note": "the PAW file's error in its metal's a is large", "HSE06": -4.44, "DD-PBE0": -4.42, "r²SCAN": -2.97, "PBEsol": -4.73}, {"member": "Zn_Al, S = 1/2", "HSE06": 75.2, "DD-PBE0": 74.3, "r²SCAN": 82.4, "PBEsol": 47.1}, {"member": "Zr_Al, S = 1/2", "note": "a small coupling of Zr is rough; the PAW file's error in its metal's a is large", "HSE06": -5.54, "DD-PBE0": -5.5, "r²SCAN": -4.36, "PBEsol": -5.6}], "agreement": {"margin": 1.0, "all methods": {"on_each_member's_sign": {"agree": 13, "disagree": 0}, "on_each_pair's_order": {"agree": 61, "disagree": 2, "too_close_to_tell": 15}}, "DD-PBE0 against HSE06": {"on_each_member's_sign": {"agree": 13, "disagree": 0}, "on_each_pair's_order": {"agree": 64, "disagree": 0, "too_close_to_tell": 14}, "mean_difference": -0.272, "mean_absolute_difference_as_percent_of_the_mean_size": 0.9, "mean_absolute_difference_in_changes_between_members_as_percent_of_their_mean_size": 0.9}, "r²SCAN against HSE06": {"on_each_member's_sign": {"agree": 13, "disagree": 0}, "on_each_pair's_order": {"agree": 62, "disagree": 1, "too_close_to_tell": 15}, "mean_difference": 4.84, "mean_absolute_difference_as_percent_of_the_mean_size": 14.7, "mean_absolute_difference_in_changes_between_members_as_percent_of_their_mean_size": 11.9}, "PBEsol against HSE06": {"on_each_member's_sign": {"agree": 13, "disagree": 0}, "on_each_pair's_order": {"agree": 61, "disagree": 2, "too_close_to_tell": 15}, "mean_difference": -9.74, "mean_absolute_difference_as_percent_of_the_mean_size": 29.7, "mean_absolute_difference_in_changes_between_members_as_percent_of_their_mean_size": 31.1}}}]}